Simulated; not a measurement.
{"formula": "Li2AgPS4", "space_group": "Pmn2_1", "property": "Bader charges", "method": {"name": "r²SCAN, with Bader's analysis of the density", "program": "our DFT code", "known_error": "In our tests on over 100 crystals, our DFT code's and VASP's mean charges of an element differed by 0.01 e in the median, and by about 0.3 e at most, in perchlorates, where our DFT code's match a calculation with all the electrons."}, "notes": ["A Bader charge is not an oxidation state: in a salt it's usually smaller, and in an alloy it also counts how the atoms share the space.", "Our own script averages the atoms' charges, and gives any maximum of the density on a bond between two like atoms of a non-metal or metalloid to those atoms.", "The remaining notes are on the crystal's structure and ground state.", "r²SCAN puts Cu's and Ag's filled d levels too high, so such a compound's gap is typically 0.6 to 1.1 eV too narrow, and can close."], "structure": {"cell": {"a": 7.708, "b": 6.566, "c": 6.35}, "sites": [["Li", "4b", 0.2451, 0.1877, 0], ["Ag", "2a", 0, 0.3496, 0.4942], ["P", "2a", 0, 0.6874, 0.9939], ["S", "2a", 0, 0.3904, 0.8941], ["S", "2a", 0, 0.7019, 0.3166], ["S", "4b", 0.2167, 0.8339, 0.8812]], "relaxed_in": "r²SCAN", "starting_structure": "a guess, made by putting other elements into another crystal's structure, and relaxing or resizing it with learned potentials"}, "values": {"mean_charges_e": {"Li": 0.89, "Ag": 0.45, "P": 1.58, "S": -0.95}, "mean_basin_volumes_Å3": {"Li": 3.6, "Ag": 22.6, "P": 10.4, "S": 30.1}}, "ground_state": {"method": "r²SCAN", "program": "our DFT code", "energy_above_hull_meV_per_atom": 0, "magnetic_order": "none"}, "run_times": {"this_property": ["Our DFT code, r²SCAN single point with Bader charges (16 atoms, 120 k-points): 33 s on 4 vCPUs (Intel Xeon)."]}}